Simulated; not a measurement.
{"formula": "SrRh2(SeO3)4", "space_group": "P2/m", "property": "Bader charges", "method": {"name": "r²SCAN, with Bader's analysis of the density", "program": "our DFT code", "known_error": "In our tests on over 100 crystals, our DFT code's and VASP's mean charges of an element differed by 0.01 e in the median, and by about 0.3 e at most, in perchlorates, where our DFT code's match a calculation with all the electrons."}, "notes": ["Sites are numbered by element in the order of the structure's list, and are given only where an element's atoms differ by 0.05 e or more.", "A Bader charge is not an oxidation state: in a salt it's usually smaller, and in an alloy it also counts how the atoms share the space.", "Our own script averages the atoms' charges, and gives any maximum of the density on a bond between two like atoms of a non-metal or metalloid to those atoms.", "The remaining notes are on the crystal's structure and ground state.", "In our tests on compounds of Rh, Ir, Pd, Pt or Au with oxygen or a halogen, the gap in r²SCAN was typically 30 to 50% narrower than HSE06's, which may itself be too wide."], "values": {"mean_charges_e": {"Sr": 1.71, "Rh": 1.45, "Se": 2.06, "O": -1.07}, "charges_of_unlike_sites_e": {"Rh1": 1.42, "Rh2": 1.48}, "mean_basin_volumes_Å3": {"Sr": 17.1, "Rh": 12.0, "Se": 14.3, "O": 13.8}}, "structure": {"cell": {"a": 7.026, "b": 5.383, "c": 7.021, "beta": 91.63}, "sites": [["Sr", "1a", 0, 0, 0], ["Rh", "1c", 0, 0, 0.5], ["Rh", "1e", 0.5, 0.5, 0], ["Se", "2m", 0.4176, 0, 0.7746], ["Se", "2n", 0.213, 0.5, 0.3995], ["O", "2m", 0.2829, 0, 0.5702], ["O", "2n", 0.4144, 0.5, 0.2734], ["O", "4o", 0.0785, 0.2587, 0.3026], ["O", "4o", 0.314, 0.2335, 0.9071]], "relaxed_in": "r²SCAN", "starting_structure": "a guess, made by putting other elements into another crystal's structure, and relaxing or resizing it with learned potentials"}, "ground_state": {"method": "r²SCAN", "program": "our DFT code", "energy_above_hull_meV_per_atom": 0, "magnetic_order": "none"}, "run_times": {"this_property": ["Our DFT code, r²SCAN single point with Bader charges (19 atoms, 144 k-points): 15 s on 16 vCPUs (AMD EPYC)."]}}